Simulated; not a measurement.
{"title": "Ge dissolved in Ti₂AlN", "series": ["Ge in conducting nitrides, between the sites", "Ge in conducting nitrides, on a metal's site", "Ge in conducting nitrides, on a non-metal's site", "Guests in Ti₂AlN, between the sites", "Guests in Ti₂AlN, on the Al site", "Guests in Ti₂AlN, on the N site", "Guests in Ti₂AlN, on the Ti site"], "method": "Plane-wave PAW DFT in our DFT code, in a neutral periodic cell of the ideal crystal, of fixed size, at 0 K, with no zero-point energy or spin–orbit coupling. The learned potential PET-OMat-S 1.0 proposed starting structures, and gives none of the values. r²SCAN relaxed them with quicker settings: a 2×2×2 k-mesh, a smearing of 0.2 eV, coarser grids, larger cores for a host's late metals, and plane waves that fade out around 390 eV. r²SCAN's energies are single points at those structures, on a 6×6×5 mesh (interpolated from a coarser one) with that cutoff at 510 eV and a search for lower electronic and magnetic states, and are extrapolated from a smearing of 0.1 eV to none. PBEsol, RPBE and optB86b-vdW gave single points on the coarse mesh, with spin only where r²SCAN has moments and with those structures stretched to each one's own lattice, and take r²SCAN's correction for the mesh.", "definitions": "A solution energy is that of putting one guest atom in the crystal, and is positive where that costs energy. The guest comes from diamond-cubic Ge. A removed host atom joins its own pure element (hexagonal close-packed Ti; face-centred cubic Al; N₂ gas), so energies for different sites aren't for one equilibrium. A relaxation volume is by how much the defect would swell the crystal at a fixed shape (which the bulk modulus also assumes), from the cell's pressure. The strain energy is roughly what that swelling would take off the solution energy, and hasn't been taken off.", "known_errors": "These solution energies haven't been checked against measurements. In tests, a final mesh 1.6 times as dense moved 9 solution energies by 0.03 eV on average (0.9% of their size, and 0.06 eV at most). Cells of twice the size moved 15 solution energies by 0.05 eV on average (1.4% of their size, and 0.19 eV at most). VASP in our DFT code's place moved 9 solution energies by 0.01 eV on average (0.3% of their size, and 0.03 eV at most).", "host": {"name": "Ti₂AlN", "structure": "layered MAX phase", "space_group": "P6_3/mmc (194)", "r²SCAN lattice constants, Å": [2.977, 2.977, 13.621], "r²SCAN bulk modulus, GPa": 167, "supercell": "128 sites, at least 11.91 Å from their images", "formation energy, eV per atom": {"r²SCAN": -1.3, "PBEsol": -1.29, "RPBE": -1.07, "optB86b-vdW": -1.28}, "r²SCAN mean Bader charges, e": {"Ti": 1.36, "Al": -0.84, "N": -1.88}}, "sites": {"on the Ti site": {"solution energy, eV": {"against pure Ti": {"r²SCAN": 3.78, "PBEsol": 3.66, "RPBE": 3.44, "optB86b-vdW": 3.58}}, "agreement": "r²SCAN, PBEsol, RPBE and optB86b-vdW put it from 3.44 to 3.78 eV, a spread of 9% of r²SCAN's value.", "in r²SCAN": {"guest's nearest atoms' distances, Å": {"Al": [2.5, 2.5, 2.5], "N": [2.81, 2.82, 2.82], "Ti": [3.04, 3.04, 3.05, 3.05, 3.05, 3.05]}, "guest's Bader charge, e": -1.55, "guest's Bader volume, Å³": 24.7, "guest's moment, μB": 0.0, "relaxation volume, Å³": 4.2, "those distances in the perfect crystal, Å": {"N": [2.08, 2.08, 2.08]}, "guest's distance from the site, Å": 0.88, "largest move of a host atom, Å": 0.32, "strain energy of the fixed cell, eV": 0.01, "atoms around the guest (x y z from it, Å)": "Al 1.74 1.01 -1.48; Al 0.00 -2.02 -1.48; Al -1.74 1.01 -1.48; N -1.54 -0.89 2.18; N 1.54 -0.89 2.18; N 0.00 1.78 2.18; Ti -1.47 -2.50 0.92; Ti -2.90 -0.02 0.92; Ti 2.91 -0.02 0.92; Ti 1.47 -2.51 0.92; Ti 1.44 2.53 0.92; Ti -1.44 2.53 0.92"}}, "on the Al site": {"solution energy, eV": {"against pure Al": {"r²SCAN": -0.14, "PBEsol": -0.36, "RPBE": -0.14, "optB86b-vdW": -0.28}}, "agreement": "r²SCAN, PBEsol, RPBE and optB86b-vdW put it from -0.36 to -0.14 eV, a spread of 157% of r²SCAN's value.", "in r²SCAN": {"guest's nearest atoms' distances, Å": {"Ti": [2.79, 2.79, 2.8, 2.8, 2.8, 2.8], "Al": [3.02, 3.02, 3.02, 3.02, 3.03, 3.03]}, "guest's Bader charge, e": -1.51, "guest's Bader volume, Å³": 24.4, "guest's moment, μB": 0.0, "relaxation volume, Å³": -2.3, "those distances in the perfect crystal, Å": {"Ti": [2.82, 2.82, 2.82, 2.82, 2.82, 2.82], "Al": [2.98, 2.98, 2.98, 2.98, 2.98, 2.98]}, "guest's distance from the site, Å": 0.0, "largest move of a host atom, Å": 0.05, "strain energy of the fixed cell, eV": 0.0, "atoms around the guest (x y z from it, Å)": "Ti -1.48 -0.86 -2.21; Ti -1.48 -0.86 2.21; Ti 1.49 -0.86 2.21; Ti 0.01 1.72 2.21; Ti 0.01 1.72 -2.21; Ti 1.49 -0.85 -2.21; Al -1.53 2.61 0.00; Al 1.50 -2.63 0.00; Al -3.02 0.02 0.00; Al -1.50 -2.63 0.00; Al 1.53 2.61 0.00; Al 3.03 0.02 0.00"}}, "on the N site": {"solution energy, eV": {"against pure N": {"r²SCAN": 6.48, "PBEsol": 6.35, "RPBE": 5.63, "optB86b-vdW": 6.31}}, "agreement": "r²SCAN, PBEsol, RPBE and optB86b-vdW put it from 5.63 to 6.48 eV, a spread of 13% of r²SCAN's value.", "in r²SCAN": {"guest's nearest atoms' distances, Å": {"Ti": [2.31, 2.31, 2.31, 2.31, 2.31, 2.31]}, "guest's Bader charge, e": -1.48, "guest's Bader volume, Å³": 18.6, "guest's moment, μB": 0.0, "relaxation volume, Å³": 19.5, "those distances in the perfect crystal, Å": {"Ti": [2.08, 2.08, 2.08, 2.08, 2.08, 2.08]}, "guest's distance from the site, Å": 0.0, "largest move of a host atom, Å": 0.24, "strain energy of the fixed cell, eV": 0.12, "atoms around the guest (x y z from it, Å)": "Ti 1.67 -0.97 1.26; Ti 0.00 1.93 1.26; Ti 0.00 -1.93 -1.26; Ti -1.67 0.97 -1.26; Ti -1.68 -0.97 1.26; Ti 1.68 0.97 -1.26; N -1.51 2.62 0.00; N 3.03 0.00 0.00; N 1.51 2.62 0.00; N -1.51 -2.62 0.00; N -3.03 0.00 0.00; N 1.51 -2.62 0.00"}}, "added, as an interstitial": {"solution energy, eV": {"r²SCAN": 1.74, "PBEsol": 1.71, "RPBE": 1.86, "optB86b-vdW": 1.71}, "agreement": "r²SCAN, PBEsol, RPBE and optB86b-vdW put it from 1.71 to 1.86 eV, a spread of 9% of r²SCAN's value.", "in r²SCAN": {"form": "The guest lies off the sites, 1.71 Å from the nearest.", "guest's nearest atoms' distances, Å": {"Al": [2.32, 2.32, 2.33], "Ti": [2.75, 2.75, 2.75, 2.75, 2.75, 2.75]}, "guest's Bader charge, e": -2.59, "guest's Bader volume, Å³": 25.2, "guest's moment, μB": 0.0, "relaxation volume, Å³": 10.7, "atoms around the guest (x y z from it, Å)": "Al -0.30 -2.30 0.00; Al 2.14 0.92 0.00; Al -1.83 1.44 0.00; Ti -1.48 -0.84 2.16; Ti -1.48 -0.84 -2.16; Ti 1.48 -0.86 2.15; Ti 1.48 -0.86 -2.16; Ti 0.02 1.71 2.16; Ti 0.02 1.71 -2.16; N 0.01 0.01 3.38; N 0.01 0.01 -3.38", "strain energy of the fixed cell, eV": 0.04}}}, "run_times": ["r²SCAN relaxation of the perfect supercell, in our DFT code (128 atoms): 70 s on 16 vCPUs (AMD EPYC).", "r²SCAN single points at the full cutoff, on the fine mesh with a search for lower electronic states, and on the coarse mesh, in our DFT code (128 atoms): 373 s on 32 vCPUs (AMD EPYC).", "single points in PBEsol, RPBE, optB86b-vdW, in our DFT code (128 atoms): 147 s on 8 vCPUs (AMD EPYC).", "relaxations of a reference crystal or molecule in each functional, in our DFT code, 10 runs (1 to 8 atoms): 6 to 39 s each on 8 vCPUs (AMD EPYC, Intel Xeon).", "a search for single sites' forms with the learned potential PET-OMat-S 1.0, which only proposes structures, 3 runs (128 atoms): 59 to 128 s each on 4 vCPUs (AMD EPYC).", "r²SCAN relaxations of one site, in our DFT code, 3 runs (128 atoms): 96 to 112 s each on 8 vCPUs (AMD EPYC 9755).", "r²SCAN single points at the full cutoff, on the fine mesh with a search for lower electronic states, and on the coarse mesh, in our DFT code, 8 runs (128 to 129 atoms): 35 to 46 s each on one H100.", "single points in PBEsol, RPBE, optB86b-vdW, in our DFT code, 4 runs (128 to 129 atoms): 11 to 45 s each on one H100.", "a search for forms and paths with the learned potential PET-OMat-S 1.0, which only proposes structures (129 atoms): 1,637 s on 8 vCPUs (AMD EPYC).", "a stretch of the search for the lowest path, which is many r²SCAN relaxations and elastic bands, in our DFT code (129 atoms): 375 s on one H100."]}